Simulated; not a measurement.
{"formula": "Fr4KP4", "space_group": "Cm", "property": "band gap", "method": {"name": "HSE06, without phonons or spin–orbit coupling", "program": "dft", "known_error": "We have no test on such magnets, and in our tests on 44 magnetic insulators of 3d metals HSE06 missed the measured gap by 0.7 eV on average."}, "notes": ["Whether the gap is direct is judged in the zone of the magnetic cell, which is twice as large as the crystal's primitive cell and folds its bands.", "HSE06 with spin–orbit coupling isn't set up here for magnets.", "Spin–orbit coupling, which is left out, may change this gap.", "The remaining notes are on the crystal's structure and ground state.", "Nearly all the compounds of Fr from which the hull is built are copies of like elements' compounds, so a missing competing phase is likelier than usual.", "r²SCAN+rVV10 can choose the wrong magnetic order, or give one to a crystal that really has none."], "values": {"band_gap_eV": 0.55, "gap_type": "indirect", "least_direct_gap_eV": 0.77, "band_gap_with_spin_orbit_eV": null, "sizes_of_the_largest_moments_within_atomic_spheres_μB": {"P": 0.11}}, "structure": {"cell": {"a": 12.551, "b": 5.427, "c": 10.658, "beta": 114.59}, "sites": [["Fr", "2a", 0, 0, 0], ["Fr", "2a", 0.1048, 0, 0.4119], ["Fr", "2a", 0.2445, 0, 0.833], ["Fr", "2a", 0.486, 0, 0.654], ["K", "2a", 0.3368, 0, 0.2429], ["P", "2a", 0.6605, 0, 0.2266], ["P", "2a", 0.7178, 0, 0.0588], ["P", "2a", 0.7814, 0, 0.6119], ["P", "2a", 0.8176, 0, 0.4284]], "relaxed_in": "r²SCAN+rVV10", "starting_structure": "a guess, made by putting other elements into another crystal's structure, with its cell estimated from like compounds, by learned potentials and a fit to DFT's volumes"}, "ground_state": {"method": "r²SCAN+rVV10", "program": "dft", "energy_above_hull_meV_per_atom": 14, "band_gap_eV": 0.2, "band_gap_with_spin_orbit_eV": 0.2, "magnetic_order": "antiferromagnetic"}, "run_times": {"this_property": ["HSE06 single point with band energies, 2 runs (18 atoms, 8 k-points, spin-polarised): 96 s (bands at 4 k-points) and 1.7 min (bands at 7 k-points) on 32 vCPUs (Intel Xeon)."]}}